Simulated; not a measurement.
{"material": "amorphous Si₇₇Al₂₃ oxynitride with 14% N", "family": "silicate, aluminate and oxynitride glasses", "design": {"Al": 23, "Mg": 0, "Sr": 0, "La": 0, "Y": 0, "Sc": 0, "Ta": 0, "Ti": 0, "nitrogen": 14}, "nominal_atomic_percent": {"Si": 27.88, "Al": 8.33, "O": 54.86, "N": 8.93}, "method": "One small cell of this glass, which a learned potential quenched from the melt. r²SCAN in the DFT code relaxed the atoms without spin, in a cell whose volume the potential had set, and HSE06 was run on the result. A gap lies between a cell's highest filled and lowest empty levels at Γ, so tail and defect states count. The formation energy is from the elements' crystals and O₂ and N₂ molecules, with no correction. The quench is many orders of magnitude faster than any real melt's, and the glass has no hydrogen or pores, so a deposited film may be denser or lighter. This composition may crystallise, unmix or lose nitrogen when it is really melted.", "check_against_measurements": "None of these values has been checked against measurements.", "atoms_in_the_cell": {"Al": 7, "N": 7, "O": 44, "Si": 22}, "shows_crystalline_order": false, "formation_energy_ev_per_atom": -2.628, "r2scan_gap_ev": 3.921, "hse06_gap_ev": 4.931, "relaxation": {"converged": true, "steps": 5, "energy_change_ev": -0.113, "largest_force_left_ev_per_angstrom": 0.058}, "structure_from_the_learned_potential": {"cubic_cell_side_angstrom": 10.284, "positions_angstrom": {"Al": [[9.402, 9.412, 9.349], [7.73, 5.408, 2.9], [1.16, 5.666, 7.131], [2.705, 6.812, 5.235], [1.093, 1.151, 5.662], [7.452, 1.522, 9.338], [2.819, 1.897, 7.908]], "N": [[5.103, 5.873, 7.568], [9.967, 2.43, 0.897], [1.882, 1.044, 1.654], [9.456, 0.442, 2.914], [4.756, 3.576, 5.729], [0.316, 9.983, 6.447], [8.732, 5.816, 4.526]], "O": [[10.067, 4.735, 6.672], [2.28, 4.424, 0.303], [2.258, 6.724, 3.6], [9.959, 2.085, 6.221], [5.432, 8.694, 7.675], [4.987, 4.676, 10.048], [4.606, 0.948, 4.934], [6.038, 0.895, 8.623], [2.485, 2.201, 6.125], [2.712, 5.224, 6.289], [4.254, 9.679, 9.884], [7.646, 0.907, 0.698], [8.116, 0.343, 5.551], [7.764, 6.807, 1.928], [6.267, 4.954, 3.781], [3.341, 8.267, 1.708], [1.005, 8.812, 2.618], [3.693, 0.48, 7.646], [8.697, 0.524, 8.276], [9.153, 7.638, 6.583], [4.176, 7.543, 5.62], [8.611, 8.457, 4.174], [8.197, 4.126, 1.83], [8.279, 8.555, 10.251], [6.779, 10.143, 3.461], [1.352, 7.308, 6.324], [6.76, 7.309, 5.818], [1.285, 6.696, 1.097], [1.486, 5.93, 8.748], [1.624, 1.813, 9.158], [4.183, 7.09, 9.834], [10.186, 0.136, 0.288], [1.672, 0.599, 4.175], [3.863, 2.534, 0.68], [0.291, 8.457, 8.56], [3.289, 2.703, 3.468], [7.973, 3.183, 9.526], [5.897, 8.349, 1.117], [4.643, 0.795, 2.354], [6.362, 2.38, 3.847], [6.786, 6.545, 9.684], [7.552, 3.727, 5.824], [3.57, 3.553, 8.288], [9.927, 4.942, 10.254]], "Si": [[1.984, 7.575, 2.267], [8.932, 3.739, 0.454], [8.871, 4.612, 5.658], [7.245, 7.558, 0.636], [5.379, 7.411, 6.655], [9.224, 0.701, 6.688], [5.624, 0.942, 3.633], [3.648, 3.816, 10.04], [3.747, 2.337, 5.015], [8.279, 7.317, 5.249], [1.132, 5.562, 10.251], [8.287, 10.025, 4.017], [0.963, 1.487, 0.286], [0.951, 0.109, 2.847], [4.412, 8.383, 0.527], [4.117, 4.607, 6.947], [9.07, 1.041, 1.365], [5.313, 6.073, 9.28], [0.266, 8.404, 6.963], [4.901, 10.073, 8.427], [6.224, 3.712, 4.776], [3.381, 1.776, 2.066]]}}, "structure_relaxed_by_dft": {"cubic_cell_side_angstrom": 10.284, "positions_angstrom": {"Al": [[9.42, 9.4, 9.359], [7.721, 5.42, 2.892], [1.158, 5.675, 7.146], [2.706, 6.835, 5.228], [1.09, 1.136, 5.645], [7.458, 1.547, 9.341], [2.829, 1.877, 7.906]], "N": [[5.094, 5.878, 7.568], [9.956, 2.436, 0.878], [1.891, 1.03, 1.647], [9.457, 0.455, 2.923], [4.752, 3.575, 5.712], [0.32, 9.975, 6.418], [8.723, 5.819, 4.536]], "O": [[10.043, 4.749, 6.708], [2.264, 4.415, 0.323], [2.254, 6.725, 3.596], [9.968, 2.076, 6.193], [5.451, 8.686, 7.691], [4.985, 4.661, 10.05], [4.597, 0.935, 4.921], [6.046, 0.907, 8.618], [2.488, 2.186, 6.118], [2.709, 5.227, 6.287], [4.249, 9.675, 9.875], [7.647, 0.914, 0.698], [8.115, 0.364, 5.554], [7.784, 6.822, 1.93], [6.261, 4.967, 3.788], [3.332, 8.268, 1.704], [0.996, 8.808, 2.617], [3.708, 0.468, 7.633], [8.728, 0.537, 8.275], [9.146, 7.644, 6.597], [4.173, 7.567, 5.627], [8.614, 8.47, 4.184], [8.177, 4.125, 1.834], [8.27, 8.556, 10.234], [6.775, 10.135, 3.464], [1.349, 7.3, 6.332], [6.758, 7.306, 5.818], [1.277, 6.694, 1.097], [1.502, 5.929, 8.76], [1.63, 1.809, 9.148], [4.195, 7.079, 9.836], [10.209, 0.124, 0.31], [1.679, 0.592, 4.162], [3.86, 2.521, 0.676], [0.307, 8.452, 8.554], [3.296, 2.695, 3.461], [7.962, 3.211, 9.53], [5.897, 8.338, 1.105], [4.646, 0.794, 2.35], [6.351, 2.382, 3.842], [6.793, 6.517, 9.709], [7.558, 3.708, 5.806], [3.562, 3.548, 8.283], [9.914, 4.954, 10.259]], "Si": [[1.979, 7.575, 2.258], [8.921, 3.752, 0.46], [8.844, 4.657, 5.702], [7.248, 7.559, 0.638], [5.38, 7.424, 6.658], [9.238, 0.697, 6.685], [5.624, 0.939, 3.632], [3.637, 3.821, 10.054], [3.747, 2.322, 5.003], [8.283, 7.32, 5.258], [1.12, 5.552, 10.26], [8.288, 10.034, 4.03], [0.959, 1.496, 0.281], [0.945, 0.11, 2.838], [4.408, 8.373, 0.523], [4.125, 4.606, 6.946], [9.071, 1.033, 1.361], [5.322, 6.058, 9.289], [0.264, 8.403, 6.958], [4.917, 10.066, 8.436], [6.226, 3.719, 4.759], [3.381, 1.765, 2.06]]}}, "run_times": ["a learned potential's quench at 7 K/ps in LAMMPS, 4 melts to a run, 4 runs (398 to 403 atoms): 3,475 to 3,708 s each on 4 vCPUs (AMD EPYC).", "a learned potential's quench of 6 small cells in LAMMPS (80 atoms): 283 s on 4 vCPUs (AMD EPYC).", "r²SCAN relaxation, 6 runs (80 atoms): 30 to 37 s each on 16 vCPUs (AMD EPYC, Intel Xeon).", "r²SCAN single point, 6 runs (80 atoms): 8 to 15 s each on 16 vCPUs (AMD EPYC, Intel Xeon).", "HSE06 single point, 6 runs (80 atoms): 18 to 23 s each on 16 vCPUs (AMD EPYC, Intel Xeon)."]}